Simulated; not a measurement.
{"material": "P6₃/mmc NiSb(10-10) on Pnma NdBO₃(100)", "family": "metals on semiconductors and insulators", "design": {"substrate": "NdBO3", "film": "NiSb", "fit": 1}, "method": "One abrupt interface between two stoichiometric slabs in vacuum, at 0 K, with the film strained to the substrate. Indices are on the axes of each space group's standard setting. Each crystal was relaxed beforehand in r²SCAN+rVV10 in VASP. The learned potential PET-MAD ranked its faces and endings, and with D3 chose the arrangement, and but for magnetic metals and some other magnets set the film's thinning and inner displacements and each slab's far face, which DFT holds as they are. r²SCAN+rVV10 in our DFT code (PAW, 480 eV, dipole correction) relaxed up to 6 Å on each side of the interface, and the same atoms of each slab alone, for up to three pairs of endings. The values are those of the pair with the highest work of separation less the cost of its two cuts, which is the potential's less what the bare slabs gain in DFT. Band edges are those of the unstrained bulk crystals in HSE06, plus any spin–orbit shift from r²SCAN in VASP, lined up by the atoms' potentials in each slab's middle, and followed to the interface along any field there.", "check_against_measurements": {"summary": "The barriers were compared with published measurements on 249 pairs, whatever face was measured and with a pair's two barriers related by its measured gap, and were 0.45 eV off for electrons and 0.53 for holes (root mean square), with the largest misses on wide gaps. Their differences between two substrates under one metal beat predicting none, though for electrons only narrowly without the gaps of over 5 eV, but those between two metals on one substrate didn't: they were 0.44 eV off against 0.38, though 70% of those measured at 0.2 eV or more had the right sign. The works were compared with those of 62 pairs, mostly from liquid drops on ceramics or glass and then raised by 28% (the median by which the solid metals' calculated surface energies exceed their liquids' measured surface tensions), and were 0.76 J/m² too high on average, most of all on nitrides, SiC and diamond, and their differences were worse than predicting none (1.04 against 0.54 J/m²). The dipole is unchecked. Where two metals' barriers were calculated to differ by 0.65 eV or more, the measured difference was typically a third of that, so a ranking of metals is the calculation's, and may not hold in real contacts. The 25 electron barriers that were calculated at 0.6 eV or less, with 1.5 eV or more for holes, were 0.5 eV too low on average. About a fifth of the library was added after this comparison: most of its magnets, ordered alloys and semimetals, every crystal of over 24 atoms, and those with Pr, Nd or a noble gas. Eleven electron barriers with those metals, seven of them Cr's, were then 0.77 eV off, or 0.43 without Cr on BN, which was 2.2 eV too low. Three more were stopped unfinished.", "properties": {"electron barrier": {"bar": "missed, with an error in a change of substrate of 0.63 eV, against a bar of 0.40 and 1.31 for predicting no change", "least_change_taken_as_resolved": "0.65 eV"}, "hole barrier": {"bar": "missed, with an error in a change of substrate of 0.80 eV, against a bar of 0.40 and 1.71 for predicting no change", "least_change_taken_as_resolved": "0.8 eV"}}, "failed": {"a barrier's change between two metals on one substrate": "an error of 0.44 eV, against a bar of 0.40 and 0.38 for predicting no change", "work of separation": "an error in a change of 1.04 J/m², against a bar of 0.45 and 0.54 for predicting no change"}}, "known_limit": "Against measurements of liquid metals on crystals with a gap, this method's works of separation did worse than predicting no change. They are those of ideal, clean faces, and can be many times the measured ones, above all on diamond, SiC and nitrides.", "warnings": ["The 4f electrons of Nd are held in the core, as for a trivalent atom, by pslibrary's PAW files with an added f projector that was set by agreement with VASP.", "In real NdBO₃, 4f levels can lie inside this gap, which may then be narrower by half an eV or more, and neither code has them.", "Nothing tests how far the two crystals would react in time, or whether this interface could be grown. Other faces, endings or oxygen contents can give very different values."], "substrate": {"formula": "NdBO3", "space_group": "Pnma", "lattice_lengths_A": [5.695, 5.04, 8.076], "face": "(100)", "cells_in_the_ending": 1, "outer_planes_before_relaxing": "BO₃, Nd₂ at 0.9 Å, BO₃ at 1.9 Å, BO₃ at 2.9 Å", "on_the_relaxed_bare_face": "each element's outermost atom lies at a depth of 0.0 Å for B, 0.0 Å for O and 0.9 Å for Nd", "hse06_gap_eV": 6.42, "r2scan_rvv10_gap_without_spin_orbit_coupling_eV": 5.26, "spin_orbit_coupling_included": true, "bare_ionisation_energy_eV": 7.26, "bare_electron_affinity_eV": 0.83}, "film": {"formula": "NiSb", "space_group": "P6_3/mmc", "lattice_lengths_A": [3.915, 3.915, 5.102], "face": "(10-10)", "cells_in_the_ending": 1, "outer_planes_before_relaxing": "Sb, Ni₂ at 1.1 Å, Sb at 2.3 Å", "on_the_relaxed_bare_face": "each element's outermost atom lies at a depth of 0.0 Å for Sb and 1.1 Å for Ni", "note": "The lattice lengths are the unstrained crystal's, and the bare levels the strained film's.", "bare_work_function_eV": 4.75}, "fit": "2 cells of NiSb(10-10) on 1 of NdBO₃(100), with [0001] along [010], in 40.7 Å² and 102 atoms; the film is strained by +3.1% and −1.2% in the plane and −0.6% along its normal", "values": {"electron_barrier_eV": 2.75, "hole_barrier_eV": 3.67, "work_of_separation_J_per_m2": 0.6, "shortest_distance_across_A": 2.21, "interface_dipole_eV": 1.16}, "standard_errors": {}, "definitions": {"electron_barrier_eV": "The substrate's conduction edge less the Fermi level.", "hole_barrier_eV": "The Fermi level less the substrate's valence edge.", "work_of_separation_J_per_m2": "The energy to part the interface into two relaxed slabs, with the film still strained.", "shortest_distance_across_A": "The shortest distance between an atom of the substrate and one of the film.", "interface_dipole_eV": "How far joining raises the film's levels against the substrate's, from where a common vacuum level puts them."}, "search": ["the learned potential PET-MAD, with D3's dispersion, relaxed 32 placings, and has a work of separation of 0.66 J/m² for this one", "NdBO₃ ends, before relaxing and in one cell of its face, in BO₃, Nd₂ at 0.9 Å, BO₃ at 1.9 Å, BO₃ at 2.9 Å", "NiSb ends, before relaxing and in one cell of its face, in Sb, Ni₂ at 1.1 Å, Sb at 2.3 Å", "the potential has no spin, and was given La in place of Nd"], "other_endings": [], "bonding": "shortest distance across 2.21 Å (Sb–O, the film's atom first); contacts within 1.17 times their covalent radii and 0.7 Å of both atoms' shortest: Sb–O 2.5 per nm² at 2.21 Å, Sb–Nd 2.5 per nm² at 3.46 Å", "structure": {"cell_A": [[5.04, 0.0, 0.0], [0.0, 8.076, 0.0], [0.0, 0.0, 48.0]], "symbols": "B O O O Nd Nd O O O B B O O O Nd Nd O O O B B O O O Nd Nd O O O B B O O O Nd Nd O O O B B O O O Nd Nd O O O B B O O O Nd Nd O O O B B O O O Nd Nd O O O B Sb Ni Ni Sb Sb Ni Ni Sb Sb Ni Ni Sb Sb Ni Ni Sb Sb Ni Ni Sb Sb Ni Ni Sb Sb Ni Ni Sb Sb Ni Ni Sb", "substrate_atoms": 70, "positions_from_the_learned_potential_A": [[1.26, 2.0, 7.44], [0.09, 2.73, 7.56], [2.43, 2.73, 7.57], [1.26, 0.64, 7.48], [1.26, 4.64, 8.46], [3.78, 0.86, 8.31], [3.78, 4.64, 9.31], [4.96, 6.69, 9.26], [2.6, 6.69, 9.25], [3.78, 6.01, 9.32], [1.26, 2.13, 10.33], [0.08, 1.45, 10.35], [2.44, 1.45, 10.36], [1.26, 3.5, 10.47], [1.26, 7.42, 11.22], [3.78, 3.37, 11.39], [3.78, 7.54, 12.16], [4.96, 5.48, 12.26], [2.6, 5.48, 12.26], [3.78, 6.18, 12.27], [1.26, 1.92, 13.31], [0.08, 2.61, 13.34], [2.44, 2.61, 13.34], [1.26, 0.55, 13.41], [1.26, 4.72, 14.21], [3.78, 0.69, 14.3], [3.78, 4.59, 15.11], [4.96, 6.65, 15.18], [2.6, 6.65, 15.18], [3.78, 5.96, 15.2], [1.26, 2.12, 16.16], [0.08, 1.42, 16.19], [2.44, 1.42, 16.19], [1.26, 3.48, 16.26], [1.26, 7.39, 17.06], [3.78, 3.35, 17.15], [3.78, 7.52, 17.95], [4.96, 5.46, 18.03], [2.6, 5.46, 18.03], [3.78, 6.16, 18.05], [1.26, 1.92, 19.01], [0.08, 2.61, 19.03], [2.44, 2.61, 19.03], [1.26, 0.55, 19.11], [1.26, 4.72, 19.91], [3.78, 0.69, 20.0], [3.78, 4.59, 20.8], [4.96, 6.65, 20.87], [2.6, 6.65, 20.87], [3.78, 5.96, 20.9], [1.26, 2.12, 21.93], [0.09, 1.41, 21.95], [2.44, 1.42, 21.96], [1.26, 3.47, 22.03], [1.26, 7.39, 22.87], [3.78, 3.35, 22.92], [3.77, 7.54, 23.87], [4.97, 5.48, 23.86], [2.61, 5.46, 23.8], [3.78, 6.17, 23.91], [1.24, 1.87, 24.88], [0.07, 2.57, 24.83], [2.43, 2.55, 24.87], [1.23, 0.52, 25.05], [1.3, 4.65, 25.77], [3.74, 0.69, 25.94], [3.81, 4.57, 26.53], [4.99, 6.63, 26.74], [2.65, 6.65, 26.57], [3.78, 5.89, 26.69], [3.45, 0.55, 40.56], [2.22, 2.56, 39.45], [4.69, 2.57, 39.44], [0.93, 4.58, 38.56], [3.45, 2.56, 37.24], [2.18, 4.58, 36.2], [4.72, 4.58, 36.2], [0.93, 2.57, 35.11], [3.45, 0.55, 33.94], [2.2, 2.57, 32.84], [4.7, 2.57, 32.84], [0.94, 4.58, 31.81], [3.43, 2.59, 30.51], [2.19, 0.57, 29.54], [4.71, 0.58, 29.57], [0.94, 2.51, 28.44], [3.45, 4.58, 40.56], [2.22, 6.6, 39.45], [4.69, 6.6, 39.44], [0.93, 0.54, 38.56], [3.45, 6.6, 37.24], [2.18, 0.54, 36.2], [4.72, 0.55, 36.2], [0.93, 6.6, 35.11], [3.45, 4.58, 33.94], [2.2, 6.6, 32.86], [4.71, 6.6, 32.85], [0.94, 0.55, 31.81], [3.47, 6.6, 30.55], [2.15, 4.58, 29.53], [4.72, 4.57, 29.59], [0.92, 6.65, 28.66]], "relaxed_positions_A": [[1.26, 2.0, 7.44], [0.09, 2.73, 7.56], [2.43, 2.73, 7.57], [1.26, 0.64, 7.48], [1.26, 4.64, 8.46], [3.78, 0.86, 8.31], [3.78, 4.64, 9.31], [4.96, 6.69, 9.26], [2.6, 6.69, 9.25], [3.78, 6.01, 9.32], [1.26, 2.13, 10.33], [0.08, 1.45, 10.35], [2.44, 1.45, 10.36], [1.26, 3.5, 10.47], [1.26, 7.42, 11.22], [3.78, 3.37, 11.39], [3.78, 7.54, 12.16], [4.96, 5.48, 12.26], [2.6, 5.48, 12.26], [3.78, 6.18, 12.27], [1.26, 1.92, 13.31], [0.08, 2.61, 13.34], [2.44, 2.61, 13.34], [1.26, 0.55, 13.41], [1.26, 4.72, 14.21], [3.78, 0.69, 14.3], [3.78, 4.59, 15.11], [4.96, 6.65, 15.18], [2.6, 6.65, 15.18], [3.78, 5.96, 15.2], [1.26, 2.12, 16.16], [0.08, 1.42, 16.19], [2.44, 1.42, 16.19], [1.26, 3.48, 16.26], [1.26, 7.39, 17.06], [3.78, 3.35, 17.15], [3.78, 7.52, 17.95], [4.96, 5.46, 18.03], [2.6, 5.46, 18.03], [3.78, 6.16, 18.05], [1.26, 1.92, 19.01], [0.08, 2.61, 19.03], [2.44, 2.61, 19.03], [1.26, 0.55, 19.11], [1.26, 4.72, 19.91], [3.78, 0.69, 20.0], [3.78, 4.59, 20.8], [4.96, 6.65, 20.87], [2.6, 6.65, 20.87], [3.78, 5.96, 20.9], [1.26, 2.11, 21.87], [0.08, 1.4, 21.89], [2.44, 1.42, 21.9], [1.25, 3.47, 21.96], [1.26, 7.38, 22.77], [3.77, 3.34, 22.86], [3.76, 7.52, 23.7], [4.97, 5.47, 23.72], [2.6, 5.44, 23.66], [3.78, 6.14, 23.76], [1.23, 1.87, 24.75], [0.04, 2.55, 24.71], [2.41, 2.56, 24.75], [1.24, 0.51, 24.88], [1.28, 4.67, 25.59], [3.71, 0.62, 25.71], [3.81, 4.56, 26.32], [4.95, 6.64, 26.55], [2.62, 6.62, 26.36], [3.76, 5.88, 26.49], [3.49, 0.61, 40.48], [2.25, 2.63, 39.36], [4.72, 2.63, 39.36], [0.97, 4.65, 38.48], [3.49, 2.63, 37.15], [2.22, 4.65, 36.12], [4.75, 4.65, 36.12], [0.97, 2.63, 35.03], [3.48, 0.61, 33.86], [2.22, 2.63, 32.76], [4.74, 2.63, 32.76], [0.97, 4.64, 31.72], [3.47, 2.66, 30.42], [2.22, 0.64, 29.45], [4.74, 0.64, 29.47], [0.98, 2.59, 28.34], [3.49, 4.65, 40.48], [2.25, 6.67, 39.36], [4.72, 6.67, 39.36], [0.97, 0.61, 38.48], [3.49, 6.67, 37.15], [2.22, 0.61, 36.12], [4.75, 0.61, 36.12], [0.97, 6.67, 35.03], [3.48, 4.65, 33.86], [2.23, 6.67, 32.78], [4.74, 6.67, 32.76], [0.97, 0.62, 31.71], [3.49, 6.67, 30.46], [2.17, 4.65, 29.46], [4.75, 4.66, 29.52], [0.98, 6.71, 28.47]], "largest_force_eV_per_A": 0.047}, "run_times": ["structure search with the learned potential PET-MAD and D3 (102 atoms): 229 s on 16 vCPUs (AMD EPYC).", "r²SCAN+rVV10 potentials and edges of a bulk crystal in our DFT code (20 atoms): 11 s on 16 vCPUs (Intel Xeon).", "HSE06 band edges of a bulk crystal in our DFT code (20 atoms): 146 s on 16 vCPUs (AMD EPYC).", "r²SCAN+rVV10 relaxation of a slab in our DFT code, 3 runs (32 to 102 atoms): 58 to 375 s each on 16 vCPUs (Intel Xeon).", "r²SCAN+rVV10 single point of a slab in our DFT code, 3 runs (32 to 102 atoms): 37 to 246 s each on 16 vCPUs (Intel Xeon)."]}